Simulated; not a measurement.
{"formula": "CmPN3", "space_group": "P2_1", "property": "magnetic ground state among collinear orders", "method": {"name": "r²SCAN", "program": "dft", "known_error": "On compounds of Ce, Yb and the actinides in our tests, it told rightly whether a magnet has a net moment or is an antiferromagnet in 29 of 41, and gave moments to 30 of 43 that have no magnetic order."}, "notes": ["The moments are spins alone, and a site's is that within a sphere whose radius is about 0.4 of its atom's shortest bond.", "A label such as N2 counts that element's sites, in the structure's order.", "The values with spin–orbit coupling rest on a further run, with no atom moved and the spins started along c. All the others leave it out.", "The polarisation is averaged over about 0.1 eV.", "Nearly all the compounds of Cm from which the hull is built are copies of like elements' compounds, so a missing competing phase is likelier than usual.", "The fillings of the 5f orbitals in these states weren't compared, so some of the difference between them may not be a coupling of the spins.", "r²SCAN can choose the wrong magnetic order in a metal."], "caution": "Some of these results are doubtful; see the notes after them.", "values": {"magnetic_order": "ferromagnetic", "kind_of_order_is_decided_in_this_method": true, "net_moment_μB_per_formula_unit": 6.0, "magnetisation_T": 1.06, "site_moments_μB": {"Cm": 5.97, "N2": -0.03, "N3": -0.23, "N1": -0.22}, "spin_polarisation_at_fermi_level_percent": 100, "whole_band_gap_of_the_insulating_spin_eV": 3.24, "with_spin_orbit": {"sizes_of_spin_moments_μB": {"Cm": 5.74, "N": {"from": 0.03, "to": 0.21}}, "net_spin_moment_μB_per_formula_unit": 5.83}, "without_it_on_the_same_k_points": {"sizes_of_spin_moments_μB": {"Cm": 5.97, "N": {"from": 0.03, "to": 0.23}}, "net_spin_moment_μB_per_formula_unit": 6.0}, "list_of_orders_from_another_structure_or_filling": [{"order": "parallel spins", "energy_meV_per_magnetic_atom": 0}, {"order": "spins opposed in none of the Cm–Cm pairs at 4.01 Å and all at 4.39 Å", "energy_meV_per_magnetic_atom": 14.9}, {"order": "spins opposed in 1/4 of the Cm–Cm pairs at 4.01 Å and half at 4.39 Å", "energy_meV_per_magnetic_atom": 44}, {"order": "spins opposed in half of the Cm–Cm pairs at 4.01 Å and none at 4.39 Å", "energy_meV_per_magnetic_atom": 58}, {"order": "spins opposed in all of the Cm–Cm pairs at 4.01 Å and none at 4.39 Å", "energy_meV_per_magnetic_atom": 74}]}, "structure": {"cell": {"a": 5.095, "b": 4.36, "c": 6.384, "beta": 111.2}, "sites": [["Cm", "2a", 0.1456, 0, 0.3201], ["P", "2a", 0.4028, 0.9457, 0.8441], ["N", "2a", 0.0846, 0.0537, 0.6962], ["N", "2a", 0.3574, 0.7082, 0.0316], ["N", "2a", 0.4856, 0.7825, 0.651]], "relaxed_in": "r²SCAN", "starting_structure": "a guess, made by putting other elements into another crystal's structure, with its cell estimated from like compounds, by learned potentials and a fit to DFT's volumes"}, "ground_state": {"method": "r²SCAN", "program": "dft", "energy_above_hull_meV_per_atom": 116}, "notes_on_the_results": {"notes": ["By their coarse meshes of k-points, the list's energies can be several meV off.", "The runs in the list of orders had another structure, spin state or filling of the orbitals than the ground state, so their energies don't measure the coupling of its spins.", "The crystal's relaxation began in space group C222_1 with 10 atoms in the primitive cell, and didn't keep that symmetry.", "Another structure of this formula, one built by analogy with a form of SmPN₃, in space group C2/c, lies 62 meV per atom below the crystal.", "This is the lowest state found from ten collinear starts. The list's distances and energies, per Cm, are from rougher runs with fewer k-points, on the structure to which parallel spins first relaxed. With the two compared states relaxed and with the full k-points, the best other state of short period (spins opposed in half of the pairs at 4.01 Å and none at 4.39 Å) lies 28 meV per Cm higher. An order that turns over less often, as with two layers up and two down, or unevenly, as with one spin in four, lies closer to parallel spins, at +23 meV per Cm with the full k-points, but isn't counted as the best other state. The list leaves out further states, from +63 up.", "Parallel spins gain 65 meV per Cm by a distortion that changes the crystal's symmetry, to which an opposed order led, and the comparison allows for that. Much of that gain may come from another filling of the f orbitals, and not from the atoms' moves.", "It is a half-metal, with its gap in the minority spin.", "The ground state's bands, in r²SCAN, touch or overlap only slightly, and that functional can close a real gap."]}}